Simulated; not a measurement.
{"formula": "Mg3Rh4Si", "space_group": "R-3m", "property": "plasma frequency and Fermi velocity", "method": {"name": "r²SCAN", "program": "The DFT code and BoltzTraP2 26.3.1", "known_error": "In our tests on 28 metals, its plasma frequencies missed the measured ones by 13% in the median and were mostly too high, most of all in the magnets Fe and FeSn, at 1.7 and 2.6 times the measured."}, "notes": ["BoltzTraP2 interpolated the bands from 213 irreducible k-points. The sums over the Fermi surface are at 300 K, without spin–orbit coupling. The plasma frequency is Drude's, unscreened. All electrons are taken to have one mean free path λ, which isn't calculated. Correlations that make electrons heavier are left out."], "structure": {"cell": {"a": 4.293, "c": 20.903}, "sites": [["Mg", "3a", 0, 0, 0], ["Mg", "6c", 0, 0, 0.2528], ["Rh", "6c", 0, 0, 0.1301], ["Rh", "6c", 0, 0, 0.382], ["Si", "3b", 0, 0, 0.5]], "relaxed_in": "r²SCAN", "starting_structure": "a guess, made by putting other elements into another crystal's structure, and relaxing or resizing it with learned potentials"}, "values": {"plasma_frequency_eV": 5.49, "rms_fermi_velocity_1e5_m_per_s": 7.38, "resistivity_times_mean_free_path_1e-16_ohm_m2": 12.4, "lowest_plasma_frequency_eV": 5.3, "highest_plasma_frequency_eV": 5.58, "resistivity_times_mean_free_path_along_best_axis_1e-16_ohm_m2": 12.0, "resistivity_times_mean_free_path_along_worst_axis_1e-16_ohm_m2": 13.3}, "ground_state": {"method": "r²SCAN", "program": "dft", "energy_above_hull_meV_per_atom": 0, "magnetic_order": "none"}, "notes_on_the_results": {"notes": ["The plasma frequency is 5.58 eV in the ab plane and 5.30 along c, with a root mean square of 5.49. On their own k-mesh, these sums have 0.29 states per eV and atom at the Fermi level.", "The resistivity times λ is 12.0 × 10⁻¹⁶ Ω m² in the ab plane and 13.3 along c, with a harmonic mean of 12.4."]}, "run_times": {"this_property": ["r²SCAN single point with band energies (8 atoms, 500 k-points, bands at 98 k-points): 18 s on 4 vCPUs (AMD EPYC).", "r²SCAN single point with band energies, 2 runs (8 atoms, 500 k-points): 6 s (bands at 213 k-points) and 8 s (bands at 320 k-points) on 16 vCPUs (AMD EPYC).", "BoltzTraP2, band interpolation and Boltzmann transport, 2 runs (8 atoms, 5 bands): 7 s (98 irreducible k-points) and 7 s (213 irreducible k-points) on 4 vCPUs (AMD EPYC).", "Together these used 5.9 vCPU-minutes."]}}